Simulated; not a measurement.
{"solid": "V6O13", "about": "A crystal that was calculated as a possible film or rival in conductors' atomic layer deposition. It may be unstable, or no solid at these temperatures. It was relaxed from 2 structures of databases, of which the lowest goes on, with no shaking. No other forms were searched, so this needn't be the lowest or the usual one.", "method": "Plane-wave PAW DFT, with no Hubbard U or spin–orbit coupling. rev-vdW-DF2 made the structures, and the other functionals are single points on those. Each energy had a search for lower electronic states, and is extrapolated to no smearing. optB88-vdW is close kin to rev-vdW-DF2, so their agreement shows little, and RPBE has no dispersion, which leaves layered and molecular crystals strained or unbound. Every functional's thermal terms come from rev-vdW-DF2's harmonic phonons (by phonopy), at a fixed volume, with no electronic, magnetic or configurational entropy. Melting, sublimation and other changes of phase are ignored.", "lab_check": "This sort of solid hasn't been checked against measurements here.", "formation_in_eV_an_atom": {"from": "solid V and O₂ as an ideal gas at 1 bar", "static_energy": {"rev-vdW-DF2": -2.487, "r²SCAN+rVV10": -2.635, "optB88-vdW": -2.581, "RPBE": -2.192}, "agreement_on_that": "The methods agree on the sign, and range over 0.44 eV an atom, or 18% of their mean.", "enthalpy_at_298_K": {"rev-vdW-DF2": -2.476, "r²SCAN+rVV10": -2.624, "optB88-vdW": -2.57, "RPBE": -2.181}, "free_energy_at_200_°C": {"rev-vdW-DF2": -2.172, "r²SCAN+rVV10": -2.319, "optB88-vdW": -2.265, "RPBE": -1.876}, "free_energy_at_300_°C": {"rev-vdW-DF2": -2.109, "r²SCAN+rVV10": -2.256, "optB88-vdW": -2.202, "RPBE": -1.814}, "free_energy_at_400_°C": {"rev-vdW-DF2": -2.047, "r²SCAN+rVV10": -2.194, "optB88-vdW": -2.14, "RPBE": -1.751}}, "in_rev-vdW-DF2": {"space_group": "C2/m (12)", "volume_in_Å³_an_atom": 11.44, "shortest_distances_in_Å": {"O–O": 2.454, "O–V": 1.644, "V–V": 3.02}, "structure": {"cell": {"a_Å": 3.67, "b_Å": 6.22, "c_Å": 10.141, "alpha": 100.255, "beta": 90.0, "gamma": 107.157}, "fractional_positions": "V 0.7094 0.4188 0.3621; V 0.2906 0.5812 0.6379; V 0.4114 0.8228 0.3634; V 0.5886 0.1772 0.6366; V 0.3532 0.7063 0.0034; V 0.6468 0.2937 0.9966; O 0.3862 0.7723 0.1958; O 0.6138 0.2277 0.8042; O 0.6763 0.3527 0.1973; O 0.3237 0.6473 0.8027; O 0.5643 0.1286 0.4084; O 0.4357 0.8714 0.5916; O 0.8793 0.7586 0.3860; O 0.1207 0.2414 0.6140; O 0.7539 0.5078 0.5953; O 0.2461 0.4922 0.4047; O 0.5000 0.0000 0.0000; O 0.8199 0.6398 0.9992; O 0.1801 0.3602 0.0008"}, "other_forms": [{"space_group": "Fmmm (69)", "higher_by_eV_an_atom": 0.007}], "phonons": {"atoms_in_the_supercell": 57, "highest_in_cm⁻¹_with_no_LO–TO_splitting": 886, "zero_point_energy_in_eV_an_atom": 0.069, "entropy_at_298_K_in_J/K_a_mole_of_formula_units": 337.5}}, "moments_in_μB": {"rev-vdW-DF2": {"largest_on_an_atom": 0.9, "net_a_formula_unit": 3.87}, "r²SCAN+rVV10": {"largest_on_an_atom": 0.95, "net_a_formula_unit": 4.0}, "optB88-vdW": {"largest_on_an_atom": 0.91, "net_a_formula_unit": 3.94}, "RPBE": {"largest_on_an_atom": 0.94, "net_a_formula_unit": 4.0}}, "doubts": ["Only collinear magnetic orders that fit this cell were searched. Without a U these functionals describe such a salt's open d shells poorly.", "Some of these results are doubtful; see the notes after them."], "notes_on_the_results": {"doubts": ["The phonons' undisplaced supercell has forces of up to 0.22 eV/Å, so its k-mesh is too coarse or its electronic state is another, and its thermal terms are doubtful."]}, "run_times": ["rev-vdW-DF2 relaxation of a crystal, 2 runs (19 atoms): 26 to 28 s each on 16 vCPUs (Intel Xeon).", "rev-vdW-DF2 single point, with a search for lower electronic states, 2 runs (19 atoms): 181 to 259 s each on 16 vCPUs (Intel Xeon).", "r²SCAN+rVV10 single point, with a search for lower electronic states (19 atoms): 178 s on 16 vCPUs (Intel Xeon).", "optB88-vdW single point, with a search for lower electronic states (19 atoms): 252 s on 16 vCPUs (Intel Xeon).", "RPBE single point, with a search for lower electronic states (19 atoms): 60 s on 16 vCPUs (Intel Xeon).", "rev-vdW-DF2 forces for phonopy's finite displacements, in the DFT code (57 atoms): 992 s on 16 vCPUs (Intel Xeon)."]}